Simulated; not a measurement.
{"series": "Diffusion of O along the Σ9 (114)[1-10] symmetric tilt boundary of metals", "what_changes": "the host", "about": "These values are gathered from the members' own records, and the series may have further members that aren't given here. A pair of members is compared in the methods that have both. The methods disagree on it if two put it in opposite orders, each by more than any stated margin, and it's otherwise too close to tell if one is within that margin. Signs are counted likewise. A percentage is null where the mean size is within the margin. Agreement between methods doesn't show that they're right.", "quantities": [{"quantity": "activation energy in the easiest direction, in eV", "methods_and_checks": ["r²SCAN forms and saddles in the DFT code, from a learned potential's search, with the other methods as single points on those structures, scaled to their own lattices. They're at 0 K, with one defect in a small periodic cell. Each activation energy counts from the lowest state in its own cell, so a boundary that binds the mover can have a higher one than the crystal and still carry more. H, B, C, N and O were made to travel only as interstitials. This sort missed its lab check, of activation energies in metals. Differences between guests in one metal were off by 0.41 eV, or 148% of their measured size. Differences between metals' self-diffusion were off by 0.50 eV, or 54% of their measured size. Most guests' measurements are of the triple product, which includes segregation, and were compared with the route's top over the guest in the perfect crystal. The median of three of our higher-energy boundaries stood for a polycrystal. Each was taken in its easiest direction, though a real polycrystal needs the harder ones too."], "members": [{"member": "Cu (fcc)", "r²SCAN": 0.48, "PBEsol": 0.46, "RPBE": 0.37}, {"member": "Nb (bcc)", "r²SCAN": 1.08, "PBEsol": 1.02, "RPBE": 0.91}, {"member": "Mo (bcc)", "r²SCAN": 0.89, "PBEsol": 0.85, "RPBE": 0.8}, {"member": "Rh (fcc)", "r²SCAN": 1.03, "PBEsol": 1.0, "RPBE": 0.89}, {"member": "Ta (bcc)", "r²SCAN": 1.43, "PBEsol": 1.38, "RPBE": 1.21}, {"member": "W (bcc)", "r²SCAN": 0.99, "PBEsol": 0.99, "RPBE": 0.87}, {"member": "Ir (fcc)", "r²SCAN": 0.83, "PBEsol": 0.54, "RPBE": 0.67}, {"member": "Au (fcc)", "r²SCAN": 0.26, "PBEsol": 0.24, "RPBE": 0.24}], "agreement": {"margin": 0.05, "all methods": {"on_each_member's_sign": {"agree": 8, "disagree": 0}, "on_each_pair's_order": {"agree": 25, "disagree": 0, "too_close_to_tell": 3}}, "PBEsol against r²SCAN": {"on_each_member's_sign": {"agree": 8, "disagree": 0}, "on_each_pair's_order": {"agree": 25, "disagree": 0, "too_close_to_tell": 3}, "mean_difference": -0.0638, "mean_absolute_difference_as_percent_of_the_mean_size": 7.3, "mean_absolute_difference_in_changes_between_members_as_percent_of_their_mean_size": 19.6}, "RPBE against r²SCAN": {"on_each_member's_sign": {"agree": 8, "disagree": 0}, "on_each_pair's_order": {"agree": 25, "disagree": 0, "too_close_to_tell": 3}, "mean_difference": -0.129, "mean_absolute_difference_as_percent_of_the_mean_size": 14.7, "mean_absolute_difference_in_changes_between_members_as_percent_of_their_mean_size": 16.6}}}, {"quantity": "segregation energy of the lowest state, in eV (negative where it's bound)", "methods_and_checks": ["r²SCAN forms and saddles in the DFT code, from a learned potential's search, with the other methods as single points on those structures, scaled to their own lattices. They're at 0 K, with one defect in a small periodic cell. Each activation energy counts from the lowest state in its own cell, so a boundary that binds the mover can have a higher one than the crystal and still carry more. H, B, C, N and O were made to travel only as interstitials. This sort missed its lab check, of activation energies in metals. Differences between guests in one metal were off by 0.41 eV, or 148% of their measured size. Differences between metals' self-diffusion were off by 0.50 eV, or 54% of their measured size. Most guests' measurements are of the triple product, which includes segregation, and were compared with the route's top over the guest in the perfect crystal. The median of three of our higher-energy boundaries stood for a polycrystal. Each was taken in its easiest direction, though a real polycrystal needs the harder ones too."], "members": [{"member": "Cu (fcc)", "r²SCAN": -0.69, "PBEsol": -0.7, "RPBE": -0.57}, {"member": "Nb (bcc)", "r²SCAN": 0.13, "PBEsol": 0.01, "RPBE": 0.04}, {"member": "Mo (bcc)", "note": "For O as an interstitial, in the perfect crystal: its path is nearly flat, and in r²SCAN, PBEsol and RPBE the point that the search took for its top lies under its lowest form, so the energies count from that point, and the barrier is the size of their difference.", "r²SCAN": -2.42, "PBEsol": -2.36, "RPBE": -2.2}, {"member": "Rh (fcc)", "r²SCAN": -1.23, "PBEsol": -1.3, "RPBE": -1.13}, {"member": "Ta (bcc)", "r²SCAN": -0.35, "PBEsol": -0.35, "RPBE": -0.35}, {"member": "W (bcc)", "r²SCAN": -3.14, "PBEsol": -2.97, "RPBE": -2.84}, {"member": "Ir (fcc)", "r²SCAN": -1.52, "PBEsol": -1.56, "RPBE": -1.37}, {"member": "Au (fcc)", "r²SCAN": -0.47, "PBEsol": -0.56, "RPBE": -0.37}], "agreement": {"margin": 0.05, "all methods": {"on_each_member's_sign": {"agree": 7, "disagree": 0, "too_close_to_tell": 1}, "on_each_pair's_order": {"agree": 27, "disagree": 0, "too_close_to_tell": 1}}, "PBEsol against r²SCAN": {"on_each_member's_sign": {"agree": 7, "disagree": 0, "too_close_to_tell": 1}, "on_each_pair's_order": {"agree": 28, "disagree": 0}, "mean_difference": -0.0125, "mean_absolute_difference_as_percent_of_the_mean_size": 5.6, "mean_absolute_difference_in_changes_between_members_as_percent_of_their_mean_size": 8.2}, "RPBE against r²SCAN": {"on_each_member's_sign": {"agree": 7, "disagree": 0, "too_close_to_tell": 1}, "on_each_pair's_order": {"agree": 27, "disagree": 0, "too_close_to_tell": 1}, "mean_difference": 0.113, "mean_absolute_difference_as_percent_of_the_mean_size": 10.9, "mean_absolute_difference_in_changes_between_members_as_percent_of_their_mean_size": 10.8}}}, {"quantity": "activation energy in the easiest direction less the perfect crystal's, in eV", "methods_and_checks": ["r²SCAN forms and saddles in the DFT code, from a learned potential's search, with the other methods as single points on those structures, scaled to their own lattices. They're at 0 K, with one defect in a small periodic cell. Each activation energy counts from the lowest state in its own cell, so a boundary that binds the mover can have a higher one than the crystal and still carry more. H, B, C, N and O were made to travel only as interstitials. This sort missed its lab check, of activation energies in metals. Differences between guests in one metal were off by 0.41 eV, or 148% of their measured size. Differences between metals' self-diffusion were off by 0.50 eV, or 54% of their measured size. Most guests' measurements are of the triple product, which includes segregation, and were compared with the route's top over the guest in the perfect crystal. The median of three of our higher-energy boundaries stood for a polycrystal. Each was taken in its easiest direction, though a real polycrystal needs the harder ones too."], "members": [{"member": "Cu (fcc)", "r²SCAN": -0.12, "PBEsol": -0.12, "RPBE": -0.1}, {"member": "Nb (bcc)", "r²SCAN": -0.02, "PBEsol": -0.06, "RPBE": -0.02}, {"member": "Mo (bcc)", "note": "For O as an interstitial, in the perfect crystal: its path is nearly flat, and in r²SCAN, PBEsol and RPBE the point that the search took for its top lies under its lowest form, so the energies count from that point, and the barrier is the size of their difference.", "r²SCAN": 0.86, "PBEsol": 0.78, "RPBE": 0.7}, {"member": "Rh (fcc)", "r²SCAN": -0.49, "PBEsol": -0.48, "RPBE": -0.44}, {"member": "Ta (bcc)", "r²SCAN": 0.36, "PBEsol": 0.34, "RPBE": 0.32}, {"member": "W (bcc)", "r²SCAN": 0.83, "PBEsol": 0.78, "RPBE": 0.67}, {"member": "Ir (fcc)", "r²SCAN": -2.04, "PBEsol": -2.11, "RPBE": -1.96}, {"member": "Au (fcc)", "r²SCAN": -0.3, "PBEsol": -0.39, "RPBE": -0.32}], "agreement": {"margin": 0.05, "all methods": {"on_each_member's_sign": {"agree": 7, "disagree": 0, "too_close_to_tell": 1}, "on_each_pair's_order": {"agree": 27, "disagree": 0, "too_close_to_tell": 1}}, "PBEsol against r²SCAN": {"on_each_member's_sign": {"agree": 7, "disagree": 0, "too_close_to_tell": 1}, "on_each_pair's_order": {"agree": 27, "disagree": 0, "too_close_to_tell": 1}, "mean_difference": -0.0425, "mean_absolute_difference_as_percent_of_the_mean_size": 7.2, "mean_absolute_difference_in_changes_between_members_as_percent_of_their_mean_size": 4.3}, "RPBE against r²SCAN": {"on_each_member's_sign": {"agree": 7, "disagree": 0, "too_close_to_tell": 1}, "on_each_pair's_order": {"agree": 27, "disagree": 0, "too_close_to_tell": 1}, "mean_difference": -0.0287, "mean_absolute_difference_as_percent_of_the_mean_size": 10.6, "mean_absolute_difference_in_changes_between_members_as_percent_of_their_mean_size": 10.1}}}, {"quantity": "activation energy of that mover's dilute flux in the easiest direction less the perfect crystal's, in eV (with the segregation energy counted)", "methods_and_checks": ["r²SCAN forms and saddles in the DFT code, from a learned potential's search, with the other methods as single points on those structures, scaled to their own lattices. They're at 0 K, with one defect in a small periodic cell. Each activation energy counts from the lowest state in its own cell, so a boundary that binds the mover can have a higher one than the crystal and still carry more. H, B, C, N and O were made to travel only as interstitials. This sort missed its lab check, of activation energies in metals. Differences between guests in one metal were off by 0.41 eV, or 148% of their measured size. Differences between metals' self-diffusion were off by 0.50 eV, or 54% of their measured size. Most guests' measurements are of the triple product, which includes segregation, and were compared with the route's top over the guest in the perfect crystal. The median of three of our higher-energy boundaries stood for a polycrystal. Each was taken in its easiest direction, though a real polycrystal needs the harder ones too."], "members": [{"member": "Cu (fcc)", "r²SCAN": -0.81, "PBEsol": -0.82, "RPBE": -0.66}, {"member": "Nb (bcc)", "r²SCAN": 0.11, "PBEsol": -0.05, "RPBE": 0.02}, {"member": "Mo (bcc)", "note": "For O as an interstitial, in the perfect crystal: its path is nearly flat, and in r²SCAN, PBEsol and RPBE the point that the search took for its top lies under its lowest form, so the energies count from that point, and the barrier is the size of their difference.", "r²SCAN": -1.56, "PBEsol": -1.58, "RPBE": -1.5}, {"member": "Rh (fcc)", "r²SCAN": -1.73, "PBEsol": -1.78, "RPBE": -1.57}, {"member": "Ta (bcc)", "r²SCAN": 0.01, "PBEsol": -0.01, "RPBE": -0.03}, {"member": "W (bcc)", "r²SCAN": -2.31, "PBEsol": -2.18, "RPBE": -2.17}, {"member": "Ir (fcc)", "r²SCAN": -3.56, "PBEsol": -3.66, "RPBE": -3.33}, {"member": "Au (fcc)", "r²SCAN": -0.77, "PBEsol": -0.95, "RPBE": -0.69}], "agreement": {"margin": 0.05, "all methods": {"on_each_member's_sign": {"agree": 6, "disagree": 0, "too_close_to_tell": 2}, "on_each_pair's_order": {"agree": 26, "disagree": 0, "too_close_to_tell": 2}}, "PBEsol against r²SCAN": {"on_each_member's_sign": {"agree": 6, "disagree": 0, "too_close_to_tell": 2}, "on_each_pair's_order": {"agree": 26, "disagree": 0, "too_close_to_tell": 2}, "mean_difference": -0.0513, "mean_absolute_difference_as_percent_of_the_mean_size": 6.2, "mean_absolute_difference_in_changes_between_members_as_percent_of_their_mean_size": 7.8}, "RPBE against r²SCAN": {"on_each_member's_sign": {"agree": 6, "disagree": 0, "too_close_to_tell": 2}, "on_each_pair's_order": {"agree": 26, "disagree": 0, "too_close_to_tell": 2}, "mean_difference": 0.0863, "mean_absolute_difference_as_percent_of_the_mean_size": 8.7, "mean_absolute_difference_in_changes_between_members_as_percent_of_their_mean_size": 8.7}}}]}